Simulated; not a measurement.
{"series": "Adsorption of the chlorosilanes on Si(100)-(2×1), with one Br on each dimer atom, beyond DFT", "what_changes": "the number of Cl", "about": "These values are gathered from the members' own records, and the series may have further members that aren't given here. A pair of members is compared in the methods that have both. The methods disagree on it if two put it in opposite orders, each by more than any stated margin, and it's otherwise too close to tell if one is within that margin. Signs are counted likewise. A percentage is null where the mean size is within the margin. Agreement between methods doesn't show that they're right.", "quantities": [{"quantity": "adsorption energy, in eV", "methods_and_checks": ["Plane-wave PAW DFT, with one adsorbate in a periodic slab's cell. A learned potential proposed the poses, r²SCAN+rVV10 relaxed the best, and the other functionals took its lowest structure, which they relaxed again on metals and left as it was elsewhere, so another form may be lower in them. Each value is for the lowest structure found in which the adsorbate stays whole, counted from the clean slab and the free adsorbate, and is negative for binding. A member that reacted in every start, or in effect in its lowest structure, is missing. Reactions weren't searched for and no barrier was calculated, so a member with no remark on a lower product may be only metastable too. Members can also differ in their cell, as each one's coverage shows, and unlike surfaces in their slab's thickness and in how fully they're ended. The methods beyond DFT are single points on r²SCAN+rVV10's structures. The RPA takes the whole slab and PBEsol's orbitals, and rSE adds renormalised single excitations. A CCSD(T)-corrected value is RPA+rSE's on the slab, or failing that r²SCAN+rVV10's, plus CCSD(T)'s difference from it on a capped cluster."], "members": [{"member": "SiH4", "note": "0.8 per nm²; no bond to the surface; in r²SCAN+rVV10 its class is unchecked against measurements; in CCSD(T) its class is unchecked against measurements", "CCSD(T)-corrected": -0.16, "RPA+rSE": -0.15, "RPA": -0.12, "r²SCAN+rVV10": -0.15, "rev-vdW-DF2": -0.14, "RPBE-D3": -0.16, "HSE06-D3": -0.2, "ωB97M-V": -0.18}, {"member": "SiCl4", "note": "0.8 per nm²; no bond to the surface; in r²SCAN+rVV10 its class is unchecked against measurements; in CCSD(T) its class is unchecked against measurements", "CCSD(T)-corrected": -0.31, "RPA+rSE": -0.3, "RPA": -0.25, "r²SCAN+rVV10": -0.31, "rev-vdW-DF2": -0.27, "RPBE-D3": -0.28, "HSE06-D3": -0.39, "ωB97M-V": -0.35}], "agreement": {"margin": 0.05, "all methods": {"on_each_member's_sign": {"agree": 2, "disagree": 0}, "on_each_pair's_order": {"agree": 1, "disagree": 0}}, "RPA+rSE against CCSD(T)-corrected": {"on_each_member's_sign": {"agree": 2, "disagree": 0}, "on_each_pair's_order": {"agree": 1, "disagree": 0}, "mean_difference": 0.01, "mean_absolute_difference_as_percent_of_the_mean_size": 4.3, "mean_absolute_difference_in_changes_between_members_as_percent_of_their_mean_size": 0.0}, "RPA against CCSD(T)-corrected": {"on_each_member's_sign": {"agree": 2, "disagree": 0}, "on_each_pair's_order": {"agree": 1, "disagree": 0}, "mean_difference": 0.05, "mean_absolute_difference_as_percent_of_the_mean_size": 21.3, "mean_absolute_difference_in_changes_between_members_as_percent_of_their_mean_size": 13.3}, "r²SCAN+rVV10 against CCSD(T)-corrected": {"on_each_member's_sign": {"agree": 2, "disagree": 0}, "on_each_pair's_order": {"agree": 1, "disagree": 0}, "mean_difference": 0.005, "mean_absolute_difference_as_percent_of_the_mean_size": 2.1, "mean_absolute_difference_in_changes_between_members_as_percent_of_their_mean_size": 6.7}, "rev-vdW-DF2 against CCSD(T)-corrected": {"on_each_member's_sign": {"agree": 2, "disagree": 0}, "on_each_pair's_order": {"agree": 1, "disagree": 0}, "mean_difference": 0.03, "mean_absolute_difference_as_percent_of_the_mean_size": 12.8, "mean_absolute_difference_in_changes_between_members_as_percent_of_their_mean_size": 13.3}, "RPBE-D3 against CCSD(T)-corrected": {"on_each_member's_sign": {"agree": 2, "disagree": 0}, "on_each_pair's_order": {"agree": 1, "disagree": 0}, "mean_difference": 0.015, "mean_absolute_difference_as_percent_of_the_mean_size": 6.4, "mean_absolute_difference_in_changes_between_members_as_percent_of_their_mean_size": 20.0}, "HSE06-D3 against CCSD(T)-corrected": {"on_each_member's_sign": {"agree": 2, "disagree": 0}, "on_each_pair's_order": {"agree": 1, "disagree": 0}, "mean_difference": -0.06, "mean_absolute_difference_as_percent_of_the_mean_size": 25.5, "mean_absolute_difference_in_changes_between_members_as_percent_of_their_mean_size": 26.7}, "ωB97M-V against CCSD(T)-corrected": {"on_each_member's_sign": {"agree": 2, "disagree": 0}, "on_each_pair's_order": {"agree": 1, "disagree": 0}, "mean_difference": -0.03, "mean_absolute_difference_as_percent_of_the_mean_size": 12.8, "mean_absolute_difference_in_changes_between_members_as_percent_of_their_mean_size": 13.3}}}]}